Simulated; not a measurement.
{"title": "Ordered monolayers of R–PO(OH)₂ (R = 12,12,12-trifluorododecyl) on bare Cu(100)", "method": "Plane-wave PAW DFT in VASP 6.6.1, at 0 K with no vibrations. rev-vdW-DF2 relaxed the structures, and r²SCAN+rVV10, optB88-vdW and BEEF-vdW are single points on those. The three vdW-DFs use VASP's recommended PAW datasets at 500 eV, and r²SCAN+rVV10 harder ones at 600 eV. The single points have real-space projectors, a dipole correction and on a metal a finer mesh of k-points than the relaxations. Smearing is Gaussian, of 0.15 eV on a metal and otherwise 0.03, and energies are extrapolated to none. At each density, rigid molecules with extended chains were packed from random starts, the learned potential PET-MAD-S with D3 relaxed and varied the best of those, and DFT relaxed the lowest few. The free molecule is the lowest of up to four conformers, with its chain extended. A second search on the potential began from the lowest arrangements of the heads and their protons that it had found with ethyl tails.", "known_errors": "This kind of calculation missed our marks against measured monolayers, each of which was compared at its measured density, or else at the one with the lowest energy per molecule. For 33 layers the change of work function was off by 0.5 to 0.6 eV (69 to 87%, by the functional), mostly too negative, which is about as poor as guessing one value. Only 8 of those were measured from a clean face, and there rev-vdW-DF2 was off by 0.4 eV (56%). The tilts of 22 were off by 23° (109%), mostly too large. The thicknesses of 13 were off by 18%, and the densities of 18 by 19%, both mostly too small. The energies are unchecked. A second, harder search of 55 random layers found a packing over 0.1 eV lower for 3 of them, by up to 0.3 eV (16%). It moved their changes of work function, which depend strongly on the packing, by about 0.14 eV (12%) on average, and by up to 1.6 eV. Finer k-points moved 16 layers' energies by at most 0.02 eV (0.3% on average). The layer is a perfect crystal with at most three molecules in its cell, on a flat face. So small a cell can space the heads unevenly, which overstates a layer's crowding. A real layer has disordered chains, domains and pinholes, and may rebuild the face, as thiolates do on Cu, Ag and Au by binding adatoms. The search started from the stated form of the head, with acidic protons free to move, so another form may be lower. No barrier to forming the layer, or to its falling apart, was calculated. The energies leave out the entropy that a gas loses on binding, and any solvent, so they don't by themselves say which density forms. ", "face": {"name": "bare Cu(100)", "made": "The slab was cut from the bulk crystal, with 4 atomic layers. The lowest 2 are held at the bulk's places. It keeps the lattice constants of r²SCAN+rVV10, and was relaxed again in each layer's own cell."}, "molecule": {"formula": "C₁₂H₂₄F₃O₃P", "smiles": "OP(=O)(O)CCCCCCCCCCCC(F)(F)F", "R": "12,12,12-trifluorododecyl"}, "equation": "R–PO(OH)₂ → RPO₃H* + ½ H₂", "notation": "* marks what is on the face, and a negative energy is downhill from the clean face and the gas. A tilt is from the face's normal, and the thickness runs from the clean face's highest atom to each molecule's highest, both other than H, and is averaged over the cell's molecules. The change of work function is that of the vacuum level over the face, against that under the slab.", "layers": [{"molecules_per_nm²": 4.51, "area_per_molecule_Å²": 22.2, "molecules_in_the_cell": 2, "k_points": "5×7", "energy_of_the_equation_per_molecule_eV": {"rev-vdW-DF2": -2.63, "r²SCAN+rVV10": -3.01, "optB88-vdW": -3.22, "BEEF-vdW": -2.01}, "energy_per_area_in_rev-vdW-DF2_eV_per_nm²": -11.9, "change_of_work_function_eV": {"rev-vdW-DF2": 0.68, "r²SCAN+rVV10": 0.67, "optB88-vdW": 0.73, "BEEF-vdW": 0.87}, "work_function_of_the_clean_slab_eV": {"rev-vdW-DF2": 4.81, "r²SCAN+rVV10": 4.65, "optB88-vdW": 4.85, "BEEF-vdW": 4.73}, "tilt_of_each_tail_degrees": [37, 36], "thickness_Å": 16.2, "gauche_bonds_within_the_cell's_tails": 0, "each_molecule's_bonds_to_the_face_Å": ["O–Cu 2.06, O–Cu 2.14, O–Cu 2.16", "O–Cu 2.11, O–Cu 2.16, O–Cu 2.26, O–Cu 2.32"], "packings_relaxed_with_the_potential": 240, "DFT's_other_packings_above_it_eV_per_molecule": [0.03, 0.06, 0.06, 0.06]}, {"molecules_per_nm²": 3.94, "area_per_molecule_Å²": 25.4, "molecules_in_the_cell": 1, "k_points": "8×9", "energy_of_the_equation_per_molecule_eV": {"rev-vdW-DF2": -2.62, "r²SCAN+rVV10": -2.96, "optB88-vdW": -3.2, "BEEF-vdW": -2.05}, "energy_per_area_in_rev-vdW-DF2_eV_per_nm²": -10.3, "change_of_work_function_eV": {"rev-vdW-DF2": -0.03, "r²SCAN+rVV10": -0.04, "optB88-vdW": 0.03, "BEEF-vdW": 0.16}, "work_function_of_the_clean_slab_eV": {"rev-vdW-DF2": 4.82, "r²SCAN+rVV10": 4.66, "optB88-vdW": 4.84, "BEEF-vdW": 4.73}, "tilt_of_each_tail_degrees": [46], "thickness_Å": 14.9, "gauche_bonds_within_the_cell's_tails": 0, "each_molecule's_bonds_to_the_face_Å": ["O–Cu 2.02, O–Cu 2.17, O–Cu 2.18"], "packings_relaxed_with_the_potential": 240, "DFT's_other_packings_above_it_eV_per_molecule": [0.05, 0.06]}, {"molecules_per_nm²": 3.16, "area_per_molecule_Å²": 31.7, "molecules_in_the_cell": 1, "k_points": "7×7", "energy_of_the_equation_per_molecule_eV": {"rev-vdW-DF2": -2.48, "r²SCAN+rVV10": -2.84, "optB88-vdW": -3.04, "BEEF-vdW": -2.05}, "energy_per_area_in_rev-vdW-DF2_eV_per_nm²": -7.8, "change_of_work_function_eV": {"rev-vdW-DF2": -0.52, "r²SCAN+rVV10": -0.55, "optB88-vdW": -0.51, "BEEF-vdW": -0.37}, "work_function_of_the_clean_slab_eV": {"rev-vdW-DF2": 4.81, "r²SCAN+rVV10": 4.66, "optB88-vdW": 4.85, "BEEF-vdW": 4.73}, "tilt_of_each_tail_degrees": [55], "thickness_Å": 13.0, "gauche_bonds_within_the_cell's_tails": 0, "each_molecule's_bonds_to_the_face_Å": ["O–Cu 2.08, O–Cu 2.09, O–Cu 2.11"], "packings_relaxed_with_the_potential": 239, "DFT's_other_packings_above_it_eV_per_molecule": [0.0, 0.06, 0.06]}], "between_the_densities": {"molecules_per_nm²_with_the_lowest_energy_per_molecule": {"rev-vdW-DF2": 4.51, "r²SCAN+rVV10": 4.51, "optB88-vdW": 4.51, "BEEF-vdW": 3.94}, "one_density_is_within_0.05_eV_of_the_lowest_in_every_method": true, "energy_of_each_added_molecule_eV": {"from 3.16 to 3.94 per nm²": {"rev-vdW-DF2": -3.2, "r²SCAN+rVV10": -3.5, "optB88-vdW": -3.8, "BEEF-vdW": -2.1}, "from 3.94 to 4.51 per nm²": {"rev-vdW-DF2": -2.7, "r²SCAN+rVV10": -3.3, "optB88-vdW": -3.3, "BEEF-vdW": -1.7}}, "note": "An added molecule's energy is a small difference between two layers, which magnifies their errors several times."}, "structure_of_one_layer": {"molecules_per_nm²": 4.51, "cell_Å": [[-7.552, 2.518, 0.0], [-2.518, -5.035, 0.0], [0.0, 0.0, 42.0]], "atoms_Å": ["Cu -6.29 -1.26 1.00 held", "Cu -5.04 0.00 2.78 held", "Cu -3.79 1.27 4.64", "Cu -5.05 -2.57 6.42", "Cu -6.29 1.26 1.00 held", "Cu -7.55 -2.52 2.78 held", "Cu -6.30 -1.25 4.69", "Cu -5.02 -0.00 6.45", "Cu -3.78 -1.26 1.00 held", "Cu -2.52 0.00 2.78 held", "Cu -3.79 -3.79 4.61", "Cu -2.52 -2.52 6.42", "Cu -3.78 1.26 1.00 held", "Cu -5.04 -2.52 2.78 held", "Cu -3.78 -1.26 4.61", "Cu -2.51 -0.04 6.47", "Cu -1.26 -1.26 1.00 held", "Cu 0.00 0.00 2.78 held", "Cu -8.79 -1.23 4.63", "Cu -7.55 0.06 6.57", "Cu -3.78 -3.78 1.00 held", "Cu -2.52 -2.52 2.78 held", "Cu -1.26 -1.27 4.66", "Cu -0.02 0.04 6.34", "Cu -8.81 -1.26 1.00 held", "Cu -7.55 0.00 2.78 held", "Cu -6.28 1.24 4.64", "Cu -7.53 -2.50 6.46", "O -6.29 2.80 8.04", "P -6.92 1.90 9.13", "O -7.21 0.46 8.67", "O -8.26 2.62 9.60", "C -5.84 1.82 10.57", "C -5.75 3.07 11.45", "C -4.68 2.89 12.53", "C -4.52 4.05 13.51", "C -3.41 3.80 14.53", "C -3.20 4.94 15.53", "C -2.09 4.64 16.54", "C -1.85 5.75 17.56", "C -0.73 5.42 18.55", "C -0.53 6.50 19.62", "C 0.57 6.13 20.62", "C 0.78 7.18 21.68", "F 1.80 6.86 22.53", "F 1.12 8.41 21.12", "F -0.33 7.40 22.44", "H -8.55 3.41 9.04", "H -4.85 1.57 10.16", "H -6.16 0.95 11.17", "H -5.51 3.95 10.83", "H -6.73 3.27 11.92", "H -4.90 1.96 13.10", "H -3.71 2.71 12.03", "H -5.48 4.23 14.03", "H -4.31 4.98 12.95", "H -2.46 3.62 13.99", "H -3.63 2.87 15.08", "H -2.96 5.87 14.99", "H -4.15 5.13 16.08", "H -1.14 4.43 16.00", "H -2.33 3.70 17.08", "H -2.79 5.95 18.11", "H -1.61 6.69 17.03", "H 0.22 5.26 18.00", "H -0.96 4.46 19.05", "H -0.28 7.46 19.13", "H -1.48 6.67 20.16", "H 1.53 5.98 20.12", "H 0.32 5.20 21.15", "O -3.87 -0.16 8.27", "P -4.18 -1.44 9.07", "O -3.96 -2.73 8.23", "O -5.66 -1.40 9.61", "C -3.14 -1.65 10.52", "C -3.10 -0.49 11.52", "C -2.07 -0.76 12.61", "C -1.88 0.38 13.60", "C -0.80 0.08 14.64", "C -0.56 1.21 15.63", "C 0.53 0.89 16.65", "C 0.77 2.01 17.67", "C 1.88 1.67 18.67", "C 2.06 2.76 19.74", "C 3.13 2.39 20.76", "C 3.32 3.44 21.82", "F 4.29 3.11 22.71", "F 3.69 4.66 21.27", "F 2.17 3.67 22.53", "H -6.28 -0.69 9.20", "H -2.12 -1.85 10.13", "H -3.48 -2.58 11.00", "H -2.85 0.44 10.99", "H -4.10 -0.35 11.97", "H -2.34 -1.69 13.16", "H -1.10 -0.98 12.12", "H -2.84 0.60 14.11", "H -1.61 1.30 13.05", "H 0.15 -0.16 14.12", "H -1.08 -0.84 15.19", "H -0.29 2.13 15.08", "H -1.51 1.45 16.16", "H 1.47 0.66 16.12", "H 0.26 -0.04 17.20", "H -0.17 2.22 18.21", "H 1.03 2.94 17.13", "H 2.83 1.51 18.13", "H 1.64 0.71 19.17", "H 2.32 3.71 19.25", "H 1.10 2.92 20.26", "H 4.12 2.24 20.28", "H 2.88 1.45 21.28"]}, "run_times": ["rev-vdW-DF2 relaxation of a molecule in VASP, with the learned potential PET-MAD-S choosing the steps, 4 runs (43 atoms): 434 to 1,027 s each on 32 vCPUs (AMD EPYC).", "single points of a molecule in VASP, in rev-vdW-DF2, optB88-vdW, BEEF-vdW (43 atoms): 532 s on 32 vCPUs (AMD EPYC).", "single points of a molecule in VASP, in r²SCAN+rVV10 (43 atoms): 418 s on 32 vCPUs (AMD EPYC).", "rev-vdW-DF2 relaxation of a molecule in VASP, with the learned potential PET-MAD-S choosing the steps (2 atoms): 160 s on 8 vCPUs (AMD EPYC).", "single points of a molecule in VASP, in rev-vdW-DF2, optB88-vdW, BEEF-vdW (2 atoms): 206 s on 8 vCPUs (AMD EPYC).", "single points of a molecule in VASP, in r²SCAN+rVV10 (2 atoms): 183 s on 8 vCPUs (AMD EPYC).", "search over packings with the learned potential PET-MAD-S and D3, 6 runs (52 to 112 atoms): 345 to 1,053 s each on 32 vCPUs (AMD EPYC, Intel Xeon).", "rev-vdW-DF2 relaxation in VASP, with the learned potential PET-MAD-S choosing the steps, 12 runs (58 to 112 atoms): 1,366 to 6,793 s each on 32 vCPUs (AMD EPYC, Intel Xeon).", "rev-vdW-DF2 relaxation in VASP, with the learned potential PET-MAD-S choosing the steps, 7 runs (16 to 28 atoms): 561 to 1,719 s each on 16 vCPUs (AMD EPYC).", "single points in VASP, in rev-vdW-DF2, optB88-vdW, BEEF-vdW, 4 runs (58 to 112 atoms): 1,268 to 2,268 s each on 32 vCPUs (AMD EPYC, Intel Xeon).", "single points in VASP, in r²SCAN+rVV10, 6 runs (16 to 112 atoms): 1,083 to 3,963 s each on 32 vCPUs (AMD EPYC).", "single points in VASP, in rev-vdW-DF2, with spin, 3 runs (58 to 112 atoms): 468 to 842 s each on 32 vCPUs (AMD EPYC).", "single points in VASP, in rev-vdW-DF2, optB88-vdW, BEEF-vdW, 4 runs (16 to 28 atoms): 1,413 to 3,176 s each on 16 vCPUs (AMD EPYC, Intel Xeon).", "search over packings with the learned potential PET-MAD-S and D3, 12 runs (28 to 62 atoms): 141 to 803 s each on 16 vCPUs (AMD EPYC, Intel Xeon)."]}